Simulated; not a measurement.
{"material": "Cmcm Ta₃N₅(023) on I4/mmm Bi₂O₂Se(101)", "family": "junctions of semiconductors and insulators", "design": {"substrate": "Bi2O2Se", "film": "Ta3N5", "fit": 1}, "method": "One abrupt interface between two stoichiometric slabs in vacuum, at 0 K, with the film strained to the substrate. Indices are on the axes of each space group's standard setting. Each crystal was relaxed beforehand in r²SCAN+rVV10 in VASP. The learned potential PET-MAD ranked its faces and endings, and with D3 chose the arrangement, and but for magnetic metals and some other magnets set the film's thinning and inner displacements and each slab's far face, which DFT holds as they are. r²SCAN+rVV10 in our DFT code (PAW, 480 eV, dipole correction) relaxed up to 6 Å on each side of the interface, and the same atoms of each slab alone, for up to three pairs of endings. The values are those of the pair with the highest work of separation less the cost of its two cuts, which is the potential's less what the bare slabs gain in DFT. Band edges are those of the unstrained bulk crystals in HSE06, plus any spin–orbit shift, lined up by the atoms' potentials in each slab's middle, and followed to the interface along any field there. The spin–orbit shifts of Bi₂O₂Se are HSE06's own, on that build. They're how far the whole zone's edges move, against the mean potential, when the coupling is turned on. The spin–orbit shifts of Ta₃N₅ are from r²SCAN in VASP.", "check_against_measurements": {"summary": "The valence offsets were compared with published measurements on 103 pairs, whatever face was measured, and the conduction offsets on 40, many of them derived from measured gaps. They were 0.91 and 0.93 eV off (root mean square). Half of the valence offsets were within 0.38 eV, but 19 missed by over 1 eV, and the worst by 3.9 eV. Sorted afterwards, those with a face that is said to be made neutral by a partly filled plane, or with a warning of a field, did no better than predicting no change, and those with a gap of over 6 eV were about 1.2 eV off. The work and the dipole are unchecked. About a fifth of the library was added after this comparison: most of its magnets, ordered alloys and semimetals, every crystal of over 24 atoms, and those with Pr, Nd or a noble gas.", "properties": {"valence offset": {"bar": "missed, with a mean error in a change of 0.92 eV, against a bar of 0.35 and 1.76 for predicting no change", "least_change_taken_as_resolved": "0.95 eV"}, "conduction offset": {"bar": "missed, with a mean error in a change of 0.70 eV, against a bar of 0.35 and 1.42 for predicting no change", "least_change_taken_as_resolved": "0.95 eV"}}}, "known_limit": "Our DFT code often warns that a k-mesh, which is shifted off Γ, lacks the crystal's symmetry. For 107 bulk crystals with that warning, the HSE06 gaps were within 0.1 eV of VASP's. Its effect on the slabs is untested.", "warnings": ["Nothing tests how far the two crystals would react in time, or whether this interface could be grown. Other faces, endings or oxygen contents can give very different values."], "caution": "Some of these results are doubtful; see the notes after them.", "substrate": {"formula": "Bi2O2Se", "space_group": "I4/mmm", "lattice_lengths_A": [3.884, 3.884, 12.224], "face": "(101)", "cells_in_the_ending": 1, "outer_planes_before_relaxing": "Bi, O at 0.4 Å, Se at 1.3 Å, O at 2.2 Å", "on_the_relaxed_bare_face": "each element's outermost atom lies at a depth of 0.0 Å for Bi, 0.2 Å for O and 1.1 Å for Se", "hse06_gap_eV": 0.86, "r2scan_rvv10_gap_without_spin_orbit_coupling_eV": 0.85, "spin_orbit_coupling_included": true, "bare_ionisation_energy_eV": 4.84, "bare_electron_affinity_eV": 3.98}, "film": {"formula": "Ta3N5", "space_group": "Cmcm", "lattice_lengths_A": [3.874, 10.24, 10.272], "face": "(023)", "cells_in_the_ending": 1, "outer_planes_before_relaxing": "N, N₂ at 0.6 Å, Ta₂N₂ at 0.9 Å, Ta₂ at 1.3 Å (the cut goes through a plane of N₂, and leaves it partly filled, with N)", "on_the_relaxed_bare_face": "each element's outermost atom lies at a depth of 0.0 Å for N and 0.9 Å for Ta", "note": "The lattice lengths are the unstrained crystal's, and the bare levels the strained film's.", "hse06_gap_eV": 2.23, "r2scan_rvv10_gap_without_spin_orbit_coupling_eV": 1.58, "spin_orbit_coupling_included": true, "bare_ionisation_energy_eV": 6.58, "bare_electron_affinity_eV": 4.35}, "fit": "1 cell of Ta₃N₅(023) on 3 of Bi₂O₂Se(101), with [100] along [010], in 74.7 Å² and 218 atoms; the film is strained by +4.1% and +0.3% in the plane and −1.4% along its normal", "values": {"valence_offset_eV": -0.28, "conduction_offset_eV": 1.1, "work_of_separation_J_per_m2": 1.15, "shortest_distance_across_A": 1.93, "interface_dipole_eV": 1.46, "alignment": "straddling (type I), with the lower conduction edge in Bi₂O₂Se and the higher valence edge in Bi₂O₂Se"}, "standard_errors": {}, "definitions": {"valence_offset_eV": "The film's valence edge less the substrate's.", "conduction_offset_eV": "The film's conduction edge less the substrate's.", "work_of_separation_J_per_m2": "The energy to part the interface into two relaxed slabs, with the film still strained.", "shortest_distance_across_A": "The shortest distance between an atom of the substrate and one of the film.", "interface_dipole_eV": "How far joining raises the film's levels against the substrate's, from where a common vacuum level puts them."}, "search": ["the learned potential PET-MAD, with D3's dispersion, relaxed 32 placings, and has a work of separation of 1.22 J/m² for this one", "Bi₂O₂Se ends, before relaxing and in one cell of its face, in Bi, O at 0.4 Å, Se at 1.3 Å, O at 2.2 Å", "Ta₃N₅ ends, before relaxing and in one cell of its face, in N, N₂ at 0.6 Å, Ta₂N₂ at 0.9 Å, Ta₂ at 1.3 Å (the cut goes through a plane of N₂, and leaves it partly filled, with N)"], "other_endings": [], "bonding": "shortest distance across 1.93 Å (Ta–O, the film's atom first); contacts within 1.17 times their covalent radii and 0.7 Å of both atoms' shortest: Ta–O 2.7 per nm² at 1.93–2.00 Å, N–Bi 2.7 per nm² at 2.39–2.54 Å, Ta–Se 4.0 per nm² at 3.33–3.35 Å, Ta–Bi 2.7 per nm² at 3.48–3.50 Å", "structure": {"cell_A": [[3.884, 0.0, 0.0], [-1.942, 19.239, 0.0], [0.0, 0.0, 57.6]], "symbols": "Bi O Se O Bi Bi O Se O Bi Bi O Se O Bi Bi O Se O Bi Bi O Se O Bi Bi O Se O Bi Bi O Se O Bi Bi O Se O Bi Bi O Se O Bi Bi O Se O Bi Bi O Se O Bi Bi O Se O Bi Bi O Se O Bi Bi O Se O Bi Bi O Se O Bi Bi O Se O Bi Bi O Se O Bi Bi O Se O Bi N N N N Ta N Ta Ta Ta Ta N Ta N N N N N N N N Ta N Ta Ta Ta Ta N Ta N N N N N N N N Ta N Ta Ta Ta Ta N Ta N N N N N N N N Ta N Ta Ta Ta Ta N Ta N N N N N N N N Ta N Ta Ta Ta Ta N Ta N N N N N N N N Ta N Ta Ta Ta Ta N Ta N N N N N N N N Ta N Ta Ta Ta Ta N Ta N N N N N N N N Ta N Ta Ta Ta Ta N Ta N N N N", "substrate_atoms": 90, "positions_from_the_learned_potential_A": [[-0.02, 1.36, 6.84], [1.94, 2.59, 7.02], [0.01, 5.84, 7.94], [-0.0, 2.23, 8.82], [1.94, 3.43, 9.03], [-0.0, 0.46, 10.42], [1.94, 1.75, 10.7], [-0.0, 4.71, 11.62], [-0.0, 1.2, 12.55], [1.94, 2.41, 12.93], [1.94, 5.83, 14.02], [1.94, 0.62, 14.4], [0.0, 3.53, 15.32], [-0.0, 0.03, 16.25], [1.94, 1.23, 16.63], [1.94, 4.65, 17.72], [0.0, 5.85, 18.1], [-0.0, 2.35, 19.03], [1.94, 5.27, 19.95], [1.94, 0.05, 20.33], [1.94, 3.48, 21.42], [0.0, 4.68, 21.8], [0.0, 1.09, 22.57], [1.94, 4.3, 23.52], [0.0, 5.54, 23.84], [1.96, 2.46, 24.9], [0.01, 3.62, 25.12], [-0.0, 0.21, 26.3], [1.94, 3.15, 26.86], [0.16, 4.37, 27.25], [1.93, 7.77, 6.84], [-0.0, 9.01, 7.02], [1.95, 12.25, 7.94], [1.94, 8.64, 8.82], [-0.0, 9.84, 9.03], [1.94, 6.87, 10.42], [0.0, 8.17, 10.7], [1.94, 11.12, 11.62], [1.94, 7.62, 12.55], [0.0, 8.82, 12.93], [0.0, 12.24, 14.02], [0.0, 7.03, 14.4], [1.94, 9.94, 15.32], [1.94, 6.44, 16.25], [0.0, 7.64, 16.63], [0.0, 11.06, 17.72], [1.94, 12.27, 18.1], [1.94, 8.77, 19.03], [0.0, 11.68, 19.95], [0.0, 6.47, 20.33], [0.0, 9.89, 21.42], [1.94, 11.09, 21.8], [1.93, 7.65, 22.65], [0.0, 10.48, 23.74], [1.94, 11.67, 23.99], [0.05, 8.92, 25.93], [1.9, 10.24, 26.05], [1.85, 6.73, 26.42], [-0.01, 9.58, 28.22], [1.93, 11.31, 28.0], [-0.02, 14.18, 6.84], [1.94, 15.42, 7.02], [0.01, 18.66, 7.94], [-0.0, 15.06, 8.82], [1.94, 16.25, 9.03], [-0.0, 13.29, 10.42], [1.94, 14.58, 10.7], [0.0, 17.53, 11.62], [0.0, 14.03, 12.55], [1.94, 15.23, 12.93], [1.94, 18.65, 14.02], [1.94, 13.44, 14.4], [0.0, 16.36, 15.32], [0.0, 12.85, 16.25], [1.94, 14.06, 16.63], [1.94, 17.48, 17.72], [0.0, 18.68, 18.1], [0.0, 15.18, 19.03], [1.94, 18.09, 19.95], [1.94, 12.88, 20.33], [1.94, 16.3, 21.42], [0.0, 17.5, 21.8], [0.0, 13.98, 22.9], [1.94, 16.93, 23.7], [0.0, 18.19, 23.97], [1.94, 15.37, 25.4], [-0.0, 16.52, 25.62], [-0.02, 12.97, 26.9], [1.92, 15.9, 27.67], [0.04, 17.9, 27.7], [0.0, 12.73, 50.76], [-0.0, 16.26, 50.26], [1.94, 18.9, 50.19], [1.94, 10.24, 49.94], [1.94, 16.95, 49.9], [-0.0, 3.72, 49.98], [-0.0, 11.11, 49.77], [0.0, 1.44, 49.52], [1.94, 4.19, 49.38], [0.0, 14.14, 49.48], [1.94, 1.95, 49.23], [1.94, 8.38, 48.97], [1.94, 14.64, 49.06], [1.94, 6.21, 48.98], [0.0, 8.79, 48.71], [0.0, 12.25, 48.24], [1.95, 17.19, 47.98], [0.0, 1.3, 47.5], [1.94, 3.98, 47.43], [-0.0, 14.78, 47.11], [1.94, 1.83, 47.12], [1.94, 8.27, 46.99], [1.94, 15.29, 47.07], [1.94, 5.9, 46.93], [0.0, 8.75, 46.57], [1.95, 18.35, 46.43], [-0.0, 6.36, 46.47], [0.0, 12.79, 46.36], [-0.0, 19.08, 46.33], [0.0, 10.61, 46.08], [1.94, 13.35, 45.97], [1.94, 16.65, 45.48], [1.95, 2.36, 45.19], [1.94, 5.69, 44.69], [-0.0, 8.39, 44.58], [1.94, 19.18, 44.36], [0.0, 6.29, 44.35], [0.0, 12.64, 44.21], [1.94, 0.57, 44.19], [0.0, 10.31, 44.08], [1.94, 13.13, 43.78], [1.94, 3.62, 43.68], [1.94, 10.8, 43.65], [1.94, 17.14, 43.51], [0.0, 4.26, 43.5], [1.94, 15.04, 43.29], [0.0, 17.75, 43.18], [1.94, 1.84, 42.67], [0.0, 6.79, 42.38], [0.0, 10.12, 41.88], [1.94, 12.82, 41.77], [1.94, 4.37, 41.55], [1.94, 10.72, 41.54], [1.94, 17.07, 41.4], [0.0, 5.01, 41.38], [1.94, 14.74, 41.27], [0.0, 17.56, 40.97], [0.0, 8.05, 40.87], [0.0, 15.23, 40.85], [1.94, 2.34, 40.71], [1.94, 8.69, 40.7], [1.94, 0.23, 40.48], [0.0, 2.94, 40.37], [0.0, 6.27, 39.87], [1.95, 11.22, 39.57], [1.94, 14.55, 39.07], [-0.0, 17.26, 38.96], [0.0, 8.8, 38.75], [0.0, 15.16, 38.74], [1.94, 2.26, 38.6], [1.94, 9.44, 38.57], [0.0, 19.17, 38.47], [0.0, 2.75, 38.17], [1.94, 12.49, 38.06], [0.0, 0.42, 38.04], [0.0, 6.77, 37.9], [0.0, 13.12, 37.89], [0.0, 4.66, 37.67], [1.94, 7.37, 37.56], [1.94, 10.7, 37.06], [0.0, 15.65, 36.77], [0.0, 18.98, 36.26], [-0.0, 2.45, 36.15], [1.94, 13.23, 35.94], [0.0, 0.35, 35.93], [0.0, 6.69, 35.79], [0.0, 13.87, 35.77], [0.0, 4.36, 35.66], [1.94, 7.18, 35.36], [0.0, 16.92, 35.25], [1.94, 4.85, 35.23], [1.94, 11.2, 35.09], [1.94, 17.55, 35.08], [1.94, 9.1, 34.86], [0.0, 11.8, 34.75], [0.0, 15.13, 34.25], [0.01, 0.81, 33.99], [0.0, 4.13, 33.5], [1.94, 6.89, 33.36], [0.0, 17.62, 33.14], [1.95, 4.71, 33.17], [1.94, 11.09, 32.95], [1.94, 18.22, 32.98], [1.94, 8.77, 32.83], [-0.0, 11.5, 32.47], [0.01, 2.1, 32.54], [-0.0, 9.24, 32.31], [-0.0, 15.64, 32.29], [1.95, 2.69, 32.38], [0.0, 13.51, 32.05], [1.94, 16.21, 31.92], [0.01, 0.3, 31.55], [1.99, 5.21, 31.29], [1.94, 8.58, 30.56], [-0.0, 11.34, 30.43], [0.01, 2.81, 30.43], [-0.0, 8.96, 30.12], [-0.0, 15.57, 30.11], [1.95, 3.29, 30.21], [-0.0, 13.3, 30.12], [1.94, 15.83, 29.57], [1.95, 6.37, 29.81], [1.94, 13.72, 29.62], [0.01, 0.65, 29.66], [0.0, 7.01, 29.6], [1.93, 17.97, 29.31], [1.95, 1.22, 29.3], [1.92, 4.68, 28.85]], "relaxed_positions_A": [[-0.02, 1.36, 6.84], [1.94, 2.59, 7.02], [0.01, 5.84, 7.94], [-0.0, 2.23, 8.82], [1.94, 3.43, 9.03], [-0.0, 0.46, 10.42], [1.94, 1.75, 10.7], [0.0, 4.71, 11.62], [0.0, 1.2, 12.55], [1.94, 2.41, 12.93], [1.94, 5.83, 14.02], [1.94, 0.62, 14.4], [0.0, 3.53, 15.32], [0.0, 0.03, 16.25], [1.94, 1.23, 16.63], [1.94, 4.65, 17.72], [0.0, 5.85, 18.1], [0.0, 2.35, 19.03], [1.94, 5.27, 19.95], [1.94, 0.05, 20.33], [1.94, 3.48, 21.42], [0.0, 4.68, 21.8], [0.01, 1.05, 22.57], [1.95, 4.31, 23.53], [0.0, 5.53, 23.84], [1.97, 2.47, 24.9], [0.02, 3.59, 25.1], [0.0, 0.25, 26.36], [1.95, 3.16, 26.86], [0.17, 4.38, 27.26], [1.93, 7.77, 6.84], [-0.0, 9.01, 7.02], [1.95, 12.25, 7.94], [1.94, 8.64, 8.82], [-0.0, 9.84, 9.03], [1.94, 6.87, 10.42], [0.0, 8.17, 10.7], [1.94, 11.12, 11.62], [1.94, 7.62, 12.55], [0.0, 8.82, 12.93], [0.0, 12.24, 14.02], [0.0, 7.03, 14.4], [1.94, 9.94, 15.32], [1.94, 6.44, 16.25], [0.0, 7.64, 16.63], [0.0, 11.06, 17.72], [1.94, 12.27, 18.1], [1.94, 8.77, 19.03], [0.0, 11.68, 19.95], [0.0, 6.47, 20.33], [0.0, 9.89, 21.42], [1.94, 11.09, 21.8], [1.94, 7.6, 22.61], [0.0, 10.49, 23.72], [1.93, 11.66, 24.0], [0.04, 8.93, 26.03], [1.89, 10.23, 26.1], [1.85, 6.77, 26.5], [-0.01, 9.57, 28.25], [1.92, 11.35, 28.04], [-0.02, 14.18, 6.84], [1.94, 15.42, 7.02], [0.01, 18.66, 7.94], [-0.0, 15.06, 8.82], [1.94, 16.25, 9.03], [-0.0, 13.29, 10.42], [1.94, 14.58, 10.7], [0.0, 17.53, 11.62], [0.0, 14.03, 12.55], [1.94, 15.23, 12.93], [1.94, 18.65, 14.02], [1.94, 13.44, 14.4], [0.0, 16.36, 15.32], [0.0, 12.85, 16.25], [1.94, 14.06, 16.63], [1.94, 17.48, 17.72], [0.0, 18.68, 18.1], [0.0, 15.18, 19.03], [1.94, 18.09, 19.95], [1.94, 12.88, 20.33], [1.94, 16.3, 21.42], [0.0, 17.5, 21.8], [0.01, 13.98, 22.89], [1.94, 16.93, 23.71], [-0.0, 18.2, 23.95], [1.94, 15.38, 25.42], [-0.0, 16.52, 25.64], [-0.02, 12.96, 26.85], [1.92, 15.93, 27.68], [0.04, 17.86, 27.67], [-0.0, 12.72, 50.78], [-0.0, 16.25, 50.28], [1.94, 18.89, 50.22], [1.94, 10.23, 49.96], [1.94, 16.94, 49.92], [-0.0, 3.71, 50.01], [-0.0, 11.1, 49.79], [-0.0, 1.43, 49.54], [1.94, 4.18, 49.4], [-0.0, 14.13, 49.5], [1.94, 1.94, 49.25], [1.94, 8.37, 48.99], [1.94, 14.63, 49.08], [1.94, 6.2, 49.01], [-0.0, 8.78, 48.74], [-0.0, 12.24, 48.26], [1.95, 17.18, 48.0], [-0.0, 1.29, 47.52], [1.94, 3.97, 47.45], [-0.0, 14.77, 47.13], [1.94, 1.82, 47.15], [1.94, 8.26, 47.01], [1.94, 15.28, 47.09], [1.94, 5.89, 46.96], [0.0, 8.74, 46.6], [1.94, 18.34, 46.45], [-0.0, 6.35, 46.5], [-0.0, 12.78, 46.38], [-0.0, 19.07, 46.35], [-0.0, 10.6, 46.11], [1.94, 13.34, 46.0], [1.94, 16.64, 45.5], [1.94, 2.35, 45.21], [1.94, 5.68, 44.71], [-0.0, 8.38, 44.6], [1.94, 19.17, 44.38], [-0.0, 6.28, 44.37], [0.0, 12.63, 44.23], [1.94, 0.56, 44.21], [-0.0, 10.3, 44.1], [1.94, 13.12, 43.8], [1.94, 3.61, 43.7], [1.94, 10.79, 43.68], [1.94, 17.13, 43.54], [-0.0, 4.25, 43.53], [1.94, 15.03, 43.31], [-0.0, 17.74, 43.2], [1.94, 1.83, 42.7], [0.0, 6.78, 42.4], [-0.0, 10.11, 41.9], [1.94, 12.82, 41.79], [1.94, 4.36, 41.58], [1.94, 10.71, 41.57], [1.94, 17.06, 41.43], [0.0, 5.0, 41.4], [1.94, 14.73, 41.3], [-0.0, 17.55, 41.0], [-0.0, 8.04, 40.89], [-0.0, 15.22, 40.87], [1.94, 2.33, 40.73], [1.94, 8.68, 40.72], [1.94, 0.22, 40.5], [-0.0, 2.93, 40.39], [0.0, 6.26, 39.89], [1.94, 11.21, 39.6], [1.94, 14.54, 39.09], [-0.0, 17.25, 38.98], [-0.0, 8.79, 38.77], [-0.0, 15.15, 38.76], [1.94, 2.25, 38.62], [1.94, 9.43, 38.6], [-0.0, 19.16, 38.49], [-0.0, 2.74, 38.19], [1.94, 12.48, 38.08], [-0.0, 0.41, 38.06], [-0.0, 6.76, 37.92], [-0.0, 13.11, 37.91], [0.0, 4.65, 37.69], [1.94, 7.36, 37.59], [1.94, 10.69, 37.08], [0.0, 15.64, 36.79], [-0.0, 18.97, 36.28], [-0.0, 2.44, 36.18], [1.94, 13.22, 35.96], [-0.0, 0.34, 35.95], [0.0, 6.68, 35.81], [0.0, 13.86, 35.79], [-0.0, 4.35, 35.68], [1.94, 7.17, 35.38], [-0.0, 16.91, 35.28], [1.94, 4.84, 35.25], [1.94, 11.19, 35.11], [1.94, 17.54, 35.1], [1.94, 9.09, 34.89], [-0.0, 11.79, 34.78], [0.0, 15.12, 34.27], [-0.0, 0.79, 34.02], [0.0, 4.13, 33.52], [1.94, 6.88, 33.38], [-0.0, 17.61, 33.17], [1.94, 4.72, 33.19], [1.94, 11.08, 32.97], [1.94, 18.22, 33.01], [1.94, 8.78, 32.86], [-0.0, 11.49, 32.47], [0.0, 2.12, 32.58], [-0.0, 9.25, 32.32], [-0.0, 15.64, 32.33], [1.94, 2.7, 32.4], [-0.0, 13.5, 32.08], [1.94, 16.19, 31.94], [0.01, 0.31, 31.59], [1.98, 5.21, 31.31], [1.94, 8.58, 30.6], [-0.0, 11.36, 30.44], [0.0, 2.8, 30.5], [-0.0, 8.93, 30.15], [-0.0, 15.57, 30.14], [1.94, 3.28, 30.25], [-0.01, 13.33, 30.16], [1.94, 15.84, 29.61], [1.94, 6.36, 29.82], [1.94, 13.72, 29.63], [0.0, 0.63, 29.69], [-0.0, 6.99, 29.62], [1.93, 17.95, 29.36], [1.94, 1.24, 29.37], [1.91, 4.66, 28.87]], "largest_force_eV_per_A": 0.031}, "notes_on_the_results": {"warnings": ["Ta₃N₅'s bare levels, and so the dipole, are those of its partly filled plane, and may be far from a real surface's. So may the line-up, where the crystals hardly bond.", "The comparison with measurements had no search of the whole zone, and took every spin–orbit shift from r²SCAN, so it doesn't test how the edges of Bi₂O₂Se are found here."]}, "run_times": ["structure search with the learned potential PET-MAD and D3 (218 atoms): 763 s on 16 vCPUs (AMD EPYC).", "r²SCAN+rVV10 potentials and edges of a bulk crystal in our DFT code, 2 runs (5 to 16 atoms): 5 to 6 s each on 16 vCPUs (AMD EPYC).", "HSE06 band edges of a bulk crystal in our DFT code, 2 runs (5 to 16 atoms): 6 to 13 s each on 16 vCPUs (AMD EPYC).", "r²SCAN+rVV10 relaxation of a slab in our DFT code, 3 runs (90 to 218 atoms): 182 to 1,703 s each on 16 vCPUs (AMD EPYC, Intel Xeon).", "r²SCAN+rVV10 single point of a slab in our DFT code (218 atoms): 233 s on 60 vCPUs (AMD EPYC).", "r²SCAN+rVV10 single point of a slab in our DFT code, 2 runs (90 to 128 atoms): 85 to 114 s each on 16 vCPUs (AMD EPYC, Intel Xeon).", "HSE06 band edges of Bi₂O₂Se, at listed points and over the zone, in our DFT code (5 atoms): 14 s on 16 vCPUs (AMD EPYC).", "HSE06 band edges of Bi₂O₂Se over the zone, without and with spin–orbit coupling, each started from r²SCAN, in our DFT code (5 atoms): 34 s on 16 vCPUs (Intel Xeon).", "HSE06 band edges of Ta₃N₅, at listed points and over the zone, in our DFT code (16 atoms): 20 s on 16 vCPUs (AMD EPYC)."]}